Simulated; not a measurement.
{"title": "P dissolved in Pt, between its sites and at its vacancies", "series": ["Light impurities in Pt, at vacancies", "Light impurities in Pt, between the sites", "P in elemental metals, at vacancies", "P in elemental metals, between the sites"], "method": "Plane-wave PAW DFT in VASP 6.6.1, in a neutral periodic cell of the ideal crystal, of fixed size, with no spin–orbit coupling. The supercells have no spin, though PBEsol tested the guest's main structures for a moment. The learned potentials PET-OMat-S 1.0 and PET-MAD-S 1.6 proposed structures and shaped the optimiser's steps, and give none of the values. r²SCAN relaxed them with quicker settings: a coarse 2×2×2 k-mesh, a smearing of 0.2 eV, a cutoff of 400 eV, and softer PAW datasets, some with fewer semicore shells. Those also gave the guest's force constants, by central differences with the host held still. Its final energies are single points at 500 eV, with the recommended or harder datasets, on a 5×5×5 mesh in the coarse mesh's density (Harris's energy), extrapolated from a smearing of 0.1 eV to none. For those each structure was given any symmetry that it had within 0.1 Å, and stretched to those datasets' lattice, which was relaxed at 800 eV. r²SCAN+rVV10, PBEsol and RPBE gave single points at those structures on the coarse mesh, stretched to each one's own lattice (for r²SCAN+rVV10 only to first order, by the pressure), and take r²SCAN's correction for the mesh and its force constants. Each relaxed its own gases and elements.", "search": "Each potential relaxed the guest from starts all over the crystal and within 2.8 Å of each vacancy, and shook the lowest forms. r²SCAN screened the unlike low ones by single points, and relaxed the likeliest. A lower form can be missed, and the guest meets no other defect or guest. Twenty random cases were searched again, harder and from another seed but with the same potentials. They gave no lower interstitial, and one trap that was 0.04 eV lower. ", "definitions": "A solution energy is that of putting one guest atom in the crystal, in the lowest form found, and is positive where that costs energy. It's static unless it has the zero-point energies, of the guest and the gas alone. At a vacancy the guest may take the empty site or lie beside it, and the removed atom joins the host. A binding energy is that gained when an interstitial guest meets a vacancy that is already there. A solubility is the guests per host atom in equilibrium with 1 bar of each named gas, for an ideal gas and guests that don't meet. Above about −2 it only says how far the guest's activity must fall for the solution to be dilute, and any compound that the guest forms with the host would cap it. Values at a temperature count the guest's own harmonic vibrations and its equivalent places, but not the host's vibrations, expansion, melting or changes of phase, which can be worth a decade or two. A relaxation volume is the defect's swelling of the crystal at a fixed shape: the rise in the cell's pressure times its volume, over the bulk modulus for an even scaling of the perfect crystal. A free crystal's can differ much where the crystal is anisotropic or its atoms shift under pressure, and a small one even in sign. The strain energy is roughly what the even swelling would release, and hasn't been taken off.", "known_errors": "We found no sound measurement for this sort of guest and host, so these values are unchecked. In tests, a still finer mesh moved solution and binding energies by up to 0.07 eV (6%) in eight cases, harder datasets at 600 eV by up to 0.04 eV (1%) in six, and a self-consistent density moved five solution energies by up to 0.03 eV (1%). Seventeen metals' vacancies were within 3% of a second program's. The fine mesh's own correction can be 0.6 eV (20 to 60%), so the other methods, which borrow it, aren't wholly independent. The cell's size wasn't tested. Relaxation volumes come from the coarse mesh, and were up to 12% off for five interstitials, and probably about 20% for copper's vacancy, though one doubtful test gave 50%.", "doubts": ["In tests with spin in another program, r²SCAN gave this crystal moments, alone or around a vacancy, which are probably an error of that functional. These runs leave them out."], "host": {"name": "Pt", "structure": "face-centred cubic", "space_group": "Fm-3m (225)", "r²SCAN lattice constants, Å": [3.944, 3.944, 3.944], "r²SCAN bulk modulus, under a uniform stretch with no relaxation, GPa": 271, "supercell": "108 sites, about 12 Å or more from their images"}, "forms": {"as an interstitial": {"solution energy, eV": {"from P₂ gas": {"static": {"r²SCAN": -0.46, "r²SCAN+rVV10": -0.5, "PBEsol": -0.27, "RPBE": -0.24}, "with zero-point energies": {"r²SCAN": -0.4, "r²SCAN+rVV10": -0.44, "PBEsol": -0.22, "RPBE": -0.18}}, "from PH₃, leaving H₂": {"static": {"r²SCAN": 0.52, "r²SCAN+rVV10": 0.48, "PBEsol": 0.8, "RPBE": 0.56}, "with zero-point energies": {"r²SCAN": 0.36, "r²SCAN+rVV10": 0.32, "PBEsol": 0.64, "RPBE": 0.42}}}, "agreement": "r²SCAN, r²SCAN+rVV10, PBEsol and RPBE put the static solution energy from P₂ gas from -0.50 to -0.24 eV, a spread of 57% of r²SCAN's value.", "log₁₀ of the solubility in this form": {"under P₂": {"100 °C": {"r²SCAN": 0.6, "r²SCAN+rVV10": 1.2, "PBEsol": -1.9, "RPBE": -2.4}, "400 °C": {"r²SCAN": -1.9, "r²SCAN+rVV10": -1.6, "PBEsol": -3.3, "RPBE": -3.6}, "800 °C": {"r²SCAN": -3.0, "r²SCAN+rVV10": -2.8, "PBEsol": -3.9, "RPBE": -4.1}}, "under PH₃ and H₂": {"100 °C": {"r²SCAN": -5.7, "r²SCAN+rVV10": -5.2, "PBEsol": -9.6, "RPBE": -6.5}, "400 °C": {"r²SCAN": -3.0, "r²SCAN+rVV10": -2.7, "PBEsol": -5.1, "RPBE": -3.5}, "800 °C": {"r²SCAN": -1.6, "r²SCAN+rVV10": -1.4, "PBEsol": -2.9, "RPBE": -1.9}}}, "r²SCAN's lowest form": {"form": "The guest lies 1.97 Å from the nearest site, which is one of Pt.", "guest's nearest atoms' distances, Å": {"Pt": [2.2, 2.2, 2.2, 2.2, 2.2, 2.2]}, "guest's Bader charge, e": 1.03, "guest's Bader volume, Å³": 7.8, "quanta of the guest's vibrations, meV": [54, 54, 54], "relaxation volume, Å³": 20.5, "strain energy of the fixed cell, eV": 0.21, "atoms around the guest (x y z from it, Å)": "Pt 0.00 -2.20 0.00; Pt -2.20 0.00 0.00; Pt 0.00 0.00 -2.20; Pt 0.00 0.00 2.20; Pt 2.20 0.00 0.00; Pt 0.00 2.20 0.00; Pt -1.99 -1.99 -1.99; Pt -1.99 -1.99 1.99; Pt 1.99 -1.99 -1.99; Pt 1.99 -1.99 1.99; Pt -1.99 1.99 -1.99; Pt -1.99 1.99 1.99; Pt 1.99 1.99 -1.99; Pt 1.99 1.99 1.99"}}, "at a vacancy": {"lone vacancy's formation energy, eV": {"r²SCAN": 0.59, "r²SCAN+rVV10": 0.74, "PBEsol": 0.83, "RPBE": 0.54}, "solution energy, with the making of the vacancy, eV": {"from P₂ gas": {"static": {"r²SCAN": -0.95, "r²SCAN+rVV10": -1.08, "PBEsol": -1.18, "RPBE": -0.7}, "with zero-point energies": {"r²SCAN": -0.93, "r²SCAN+rVV10": -1.06, "PBEsol": -1.17, "RPBE": -0.69}}, "from PH₃, leaving H₂": {"static": {"r²SCAN": 0.03, "r²SCAN+rVV10": -0.1, "PBEsol": -0.11, "RPBE": 0.1}, "with zero-point energies": {"r²SCAN": -0.18, "r²SCAN+rVV10": -0.3, "PBEsol": -0.31, "RPBE": -0.09}}}, "binding energy, eV": {"static": {"r²SCAN": 1.08, "r²SCAN+rVV10": 1.31, "PBEsol": 1.74, "RPBE": 1.0}, "with zero-point energies": {"r²SCAN": 1.12, "r²SCAN+rVV10": 1.36, "PBEsol": 1.78, "RPBE": 1.04}}, "agreement": "r²SCAN, r²SCAN+rVV10, PBEsol and RPBE put the static binding energy from 1.00 to 1.74 eV, a spread of 69% of r²SCAN's value.", "log₁₀ of the vacancies per host atom that would trap half of the guests": {"100 °C": {"r²SCAN": -16.5, "r²SCAN+rVV10": -19.7, "PBEsol": -25.4, "RPBE": -15.4}, "400 °C": {"r²SCAN": -9.9, "r²SCAN+rVV10": -11.7, "PBEsol": -14.9, "RPBE": -9.3}, "800 °C": {"r²SCAN": -6.9, "r²SCAN+rVV10": -8.0, "PBEsol": -10.0, "RPBE": -6.5}}, "log₁₀ of the solubility in this form, with vacancies in equilibrium": {"under P₂": {"100 °C": {"r²SCAN": 9.1, "r²SCAN+rVV10": 10.9, "PBEsol": 12.3, "RPBE": 5.8}, "400 °C": {"r²SCAN": 3.6, "r²SCAN+rVV10": 4.6, "PBEsol": 5.3, "RPBE": 1.7}, "800 °C": {"r²SCAN": 1.1, "r²SCAN+rVV10": 1.7, "PBEsol": 2.2, "RPBE": -0.1}}, "under PH₃ and H₂": {"100 °C": {"r²SCAN": 2.8, "r²SCAN+rVV10": 4.5, "PBEsol": 4.6, "RPBE": 1.6}, "400 °C": {"r²SCAN": 2.5, "r²SCAN+rVV10": 3.5, "PBEsol": 3.5, "RPBE": 1.8}, "800 °C": {"r²SCAN": 2.5, "r²SCAN+rVV10": 3.1, "PBEsol": 3.1, "RPBE": 2.1}}}, "in r²SCAN": {"form": "The guest is on a site of Pt, 0.65 Å from its centre.", "guest's nearest atoms' distances, Å": {"Pt": [2.38, 2.38, 2.38, 2.38, 2.83, 2.83, 2.83, 2.83]}, "guest's Bader charge, e": 0.43, "guest's Bader volume, Å³": 12.3, "quanta of the guest's vibrations, meV": [23, 23, 29], "relaxation volume, Å³": 1.8, "strain energy of the fixed cell, eV": 0.0, "atoms around the guest (x y z from it, Å)": "Pt 1.98 0.00 1.32; Pt -1.98 0.00 1.32; Pt 0.00 1.98 1.32; Pt 0.00 -1.98 1.32; Pt 1.94 1.94 -0.68; Pt -1.94 1.94 -0.68; Pt 1.94 -1.94 -0.68; Pt -1.94 -1.94 -0.68; Pt 1.95 0.00 -2.63; Pt -1.95 0.00 -2.63; Pt 0.00 1.95 -2.63; Pt 0.00 -1.95 -2.63; Pt 0.00 0.00 3.35"}}}, "run_times": ["a perfect crystal, relaxed in r²SCAN in VASP, 3 runs (1 atoms): 50 to 105 s each on 32 vCPUs (AMD EPYC).", "a perfect crystal, relaxed in PBEsol in VASP, 2 runs (1 atoms): 38 to 56 s each on 32 vCPUs (AMD EPYC).", "a perfect crystal, relaxed in RPBE in VASP, 2 runs (1 atoms): 44 to 72 s each on 32 vCPUs (AMD EPYC).", "a perfect crystal, relaxed in r²SCAN+rVV10 in VASP, 2 runs (1 atoms): 81 to 87 s each on 32 vCPUs (AMD EPYC).", "a reference gas, relaxed in r²SCAN in VASP, with its vibrations, 3 runs (2 to 4 atoms): 186 to 377 s each on 16 vCPUs (AMD EPYC).", "a reference gas, relaxed in PBEsol in VASP, with its vibrations, 3 runs (2 to 4 atoms): 65 to 195 s each on 16 vCPUs (AMD EPYC, Intel Xeon).", "a reference gas, relaxed in RPBE in VASP, with its vibrations, 3 runs (2 to 4 atoms): 90 to 153 s each on 16 vCPUs (AMD EPYC).", "a reference gas, relaxed in r²SCAN+rVV10 in VASP, with its vibrations, 3 runs (2 to 4 atoms): 446 to 859 s each on 16 vCPUs (AMD EPYC).", "single points in r²SCAN and r²SCAN+rVV10 in VASP, with Bader charges by critic2, and r²SCAN's levels on the fine mesh, 5 runs (107 to 109 atoms): 1,646 to 5,008 s each on 32 vCPUs (AMD EPYC, Intel Xeon).", "a PBEsol single point in VASP, on the coarse mesh, 5 runs (107 to 109 atoms): 747 to 1,378 s each on 16 vCPUs (AMD EPYC).", "a RPBE single point in VASP, on the coarse mesh, 5 runs (107 to 109 atoms): 695 to 1,001 s each on 16 vCPUs (AMD EPYC, Intel Xeon).", "a search for forms and paths with the learned potential PET-OMat-S 1.0, which only proposes structures (109 atoms): 418 s on 8 vCPUs (AMD EPYC).", "a search for forms and paths with the learned potential PET-MAD-S 1.6, which only proposes structures (109 atoms): 921 s on 8 vCPUs (AMD EPYC).", "the choice of the next runs, with any further paths from the learned potential PET-OMat-S 1.0, 3 runs: 2 s each on 4 vCPUs (AMD EPYC).", "a r²SCAN single point in VASP, to screen a proposed structure, 10 runs (107 to 109 atoms): 727 to 2,820 s each on 16 vCPUs (AMD EPYC, Intel Xeon).", "a r²SCAN relaxation in VASP, with the guest's force constants, 4 runs (108 to 109 atoms): 1,762 to 3,414 s each on 32 vCPUs (AMD EPYC).", "a r²SCAN search for a saddle in VASP, with the guest's force constants and a descent to its ends (109 atoms): 8,310 s on 32 vCPUs (AMD EPYC).", "PBEsol single points in VASP, with and without spin, 3 runs (108 to 109 atoms): 1,984 to 2,066 s each on 16 vCPUs (AMD EPYC, Intel Xeon).", "a search for single sites' forms with the learned potential PET-MAD-S 1.6, which only proposes structures (107 atoms): 310 s on 4 vCPUs (AMD EPYC).", "a search for single sites' forms with the learned potential PET-OMat-S 1.0, which only proposes structures (107 atoms): 157 s on 4 vCPUs (AMD EPYC).", "a r²SCAN relaxation in VASP (107 atoms): 834 s on 32 vCPUs (Intel Xeon).", "a search for the guest's forms at a vacancy with the learned potential PET-OMat-S 1.0, which only proposes structures (108 atoms): 208 s on 8 vCPUs (AMD EPYC).", "a search for the guest's forms at a vacancy with the learned potential PET-MAD-S 1.6, which only proposes structures (108 atoms): 524 s on 8 vCPUs (AMD EPYC)."]}